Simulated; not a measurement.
{"material": "amorphous Ge₁₆Sb₇S₇₇", "family": "chalcogenide glasses", "design": {"Ge": 16, "As": 0, "Sb": 7, "Si": 0, "Ga": 0, "chalcogens": {"S": 100}}, "nominal_atomic_percent": {"Ge": 16, "Sb": 7, "S": 77.0}, "method": "One small cell of this glass, which a learned potential quenched from the melt. r²SCAN-D3 in the DFT code relaxed the atoms without spin, in a cell whose volume the potential had set, and HSE06 was run on the result. A gap lies between a cell's highest filled and lowest empty levels at Γ. The gap without tail states leaves about four orbitals per hundred atoms out of each band. The formation energy is from the elements' crystals, with no correction. The quench is many orders of magnitude faster than any real melt's, and the glass has no hydrogen or pores, so a deposited film may be denser or lighter. This composition may crystallise or unmix when it is really melted. In tests r²SCAN-D3 lowered the potential's resting cells by 20 to 75 meV/atom, so the potential's structures are approximate.", "check_against_measurements": "None of these values has been checked against measurements.", "atoms_in_the_cell": {"Ge": 13, "S": 63, "Sb": 6}, "shows_crystalline_order": false, "formation_energy_ev_per_atom": -0.149, "relaxation": {"converged": true, "steps": 36, "energy_change_ev": -2.194, "largest_force_left_ev_per_angstrom": 0.034}, "structure_from_the_learned_potential": {"cubic_cell_side_angstrom": 13.308, "positions_angstrom": {"Ge": [[12.164, 3.685, 11.295], [7.425, 10.784, 3.79], [10.598, 9.815, 4.357], [11.556, 11.356, 6.606], [7.171, 4.359, 2.968], [4.12, 9.427, 1.228], [5.968, 7.706, 3.563], [3.153, 12.716, 0.189], [1.819, 1.211, 2.639], [11.603, 12.626, 9.67], [0.242, 10.152, 9.288], [10.635, 4.628, 9.063], [12.846, 6.909, 10.487]], "S": [[9.086, 9.664, 2.769], [7.668, 3.342, 8.49], [8.733, 4.322, 1.349], [11.811, 7.984, 12.208], [11.638, 11.778, 4.419], [13.088, 5.787, 1.054], [11.579, 6.611, 8.644], [2.68, 7.754, 0.929], [2.322, 3.528, 7.788], [7.423, 2.95, 4.652], [9.058, 4.475, 7.49], [0.234, 13.046, 2.022], [1.506, 11.726, 10.316], [4.881, 10.255, 9.197], [7.706, 6.335, 3.868], [6.457, 11.796, 2.104], [1.219, 8.227, 9.816], [6.725, 1.387, 0.271], [6.113, 4.627, 8.886], [3.789, 0.322, 2.126], [0.299, 10.586, 7.092], [1.351, 5.208, 5.144], [3.488, 0.239, 7.824], [9.518, 0.804, 2.487], [1.572, 5.338, 7.191], [0.6, 5.087, 11.203], [4.761, 8.212, 9.611], [0.398, 0.114, 9.95], [3.322, 10.298, 3.117], [12.658, 4.783, 4.82], [10.101, 4.599, 11.246], [4.05, 12.004, 6.559], [3.616, 10.274, 7.555], [5.451, 5.232, 7.055], [11.478, 10.428, 10.056], [6.125, 8.437, 1.444], [12.264, 3.094, 5.918], [5.118, 4.158, 2.08], [0.914, 12.412, 0.181], [12.513, 2.196, 12.875], [11.989, 8.15, 3.798], [5.788, 7.981, 11.341], [11.36, 6.582, 0.314], [1.601, 3.286, 1.927], [3.496, 2.637, 12.522], [8.507, 9.639, 12.151], [13.151, 9.182, 2.45], [10.283, 0.294, 11.213], [1.524, 1.264, 4.875], [10.88, 13.192, 7.646], [7.78, 8.264, 10.824], [8.545, 0.506, 10.157], [4.176, 10.847, 12.828], [7.426, 11.351, 11.833], [6.285, 9.354, 5.057], [12.053, 2.884, 9.202], [10.044, 9.693, 6.522], [12.762, 1.481, 4.773], [5.076, 1.53, 7.828], [7.824, 11.929, 9.901], [7.968, 12.501, 5.118], [3.778, 0.766, 11.78], [4.156, 6.66, 4.2]], "Sb": [[12.471, 3.452, 1.748], [7.204, 0.703, 3.293], [2.125, 8.156, 3.286], [9.107, 2.048, 0.427], [4.222, 3.229, 6.223], [5.755, 3.581, 13.09]]}}, "structure_relaxed_by_dft": {"cubic_cell_side_angstrom": 13.308, "positions_angstrom": {"Ge": [[11.88, 4.056, 11.363], [7.579, 10.899, 3.819], [10.685, 9.71, 4.347], [11.73, 11.112, 6.651], [7.039, 4.507, 2.67], [3.892, 9.431, 1.437], [5.891, 7.771, 3.71], [2.987, 12.765, 0.295], [1.35, 1.105, 2.774], [11.929, 12.544, 9.653], [0.65, 10.063, 9.287], [10.596, 5.174, 9.057], [13.004, 7.069, 10.607]], "S": [[9.227, 9.966, 2.69], [8.219, 3.424, 7.532], [8.692, 4.467, 1.161], [12.138, 8.117, 12.46], [12.048, 11.462, 4.49], [13.09, 5.925, 1.422], [11.877, 6.938, 8.654], [2.6, 7.712, 0.978], [1.983, 3.55, 8.168], [7.097, 2.732, 4.122], [9.01, 5.328, 7.508], [13.229, 13.028, 1.758], [1.846, 11.723, 10.215], [4.821, 9.639, 9.143], [7.633, 6.278, 3.859], [6.386, 11.969, 2.23], [1.556, 8.188, 10.03], [6.537, 1.479, 0.479], [7.098, 3.159, 9.221], [3.394, 0.343, 2.314], [0.466, 10.292, 7.085], [1.267, 4.871, 5.251], [3.236, 12.976, 6.98], [9.669, 0.836, 1.789], [1.783, 5.342, 7.168], [0.507, 5.147, 11.366], [6.32, 8.159, 8.717], [0.743, 13.288, 9.468], [2.988, 10.266, 3.25], [12.505, 4.836, 5.097], [10.01, 5.298, 11.216], [4.504, 11.502, 6.384], [3.823, 9.799, 7.405], [5.307, 4.151, 9.069], [11.914, 10.375, 10.114], [6.02, 8.727, 1.66], [11.863, 3.043, 5.923], [4.985, 4.63, 1.833], [0.774, 12.973, 13.201], [11.887, 2.595, 13.01], [11.829, 7.948, 3.678], [6.9, 7.624, 10.565], [11.435, 6.712, 0.403], [1.322, 3.231, 2.15], [3.241, 2.597, 12.508], [7.938, 10.352, 12.28], [12.915, 9.059, 2.311], [10.547, 0.033, 11.235], [0.816, 0.837, 4.942], [11.041, 12.973, 7.669], [8.531, 8.848, 11.045], [8.932, 0.657, 10.134], [4.041, 10.882, 13.039], [6.78, 11.684, 11.174], [6.599, 9.417, 5.134], [11.674, 3.209, 9.28], [10.013, 9.664, 6.492], [12.157, 1.475, 4.663], [4.138, 0.754, 8.513], [7.889, 12.286, 9.571], [8.228, 12.753, 4.945], [3.788, 0.726, 11.904], [4.107, 6.872, 4.425]], "Sb": [[12.244, 3.712, 1.988], [7.566, 0.669, 2.939], [1.771, 8.091, 3.29], [8.895, 2.305, 13.255], [4.171, 2.864, 7.278], [5.483, 3.578, 12.989]]}}, "run_times": ["a learned potential's quench at 0.5 K/ps in LAMMPS, 4 melts to a run, 4 runs (400 atoms): 5,430 to 7,356 s each on 4 vCPUs (AMD EPYC).", "a learned potential's quench of 6 small cells in LAMMPS (81 atoms): 241 s on 4 vCPUs (AMD EPYC).", "r²SCAN-D3 relaxation, 6 runs (78 to 82 atoms): 159 to 489 s each on 16 vCPUs (AMD EPYC, Intel Xeon).", "r²SCAN-D3 single point, 6 runs (78 to 82 atoms): 7 to 21 s each on 16 vCPUs (AMD EPYC, Intel Xeon).", "HSE06 single point, 6 runs (78 to 82 atoms): 15 to 44 s each on 16 vCPUs (AMD EPYC, Intel Xeon)."]}